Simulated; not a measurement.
{"series": "Local modes of C_i in 3C-SiC, by charge", "what_changes": "the charge", "about": "These values are gathered from the members' own records, and the series may have further members that aren't given here. A pair of members is compared in the methods that have both. The methods disagree on it if two put it in opposite orders, each by more than any stated margin, and it's otherwise too close to tell if one is within that margin. Signs are counted likewise. A percentage is null where the mean size is within the margin. Agreement between methods doesn't show that they're right.", "quantities": [{"quantity": "the harmonic wavenumber of the highest local vibrational mode of the defect's light atoms and their neighbours, in cm⁻¹", "methods_and_checks": ["Plane-wave PAW DFT in VASP, by finite displacements, in cells of 64 to 224 sites. Each method relaxes the defect itself, on one fixed lattice. A mode counts as local only outside the host's phonon bands, so a defect with none may still vibrate faster than one whose mode lies in a gap between them. Another method's value is for the mode that is highest in r²SCAN, though it may not be that method's own highest. It's r²SCAN's value times their ratio, which may be from a smaller cell or fewer k-points. A small v is a vacancy. For modes of heavier atoms, r²SCAN passed a check against 45 measured lines in semiconductors, with none in an oxide. It found no mode for one. Its harmonic values of the rest were 2.0% off on average and 9% at worst, and its changes between defects in one host were 8% off, with the right sign in 269 of the 270 that were over 3%. HSE06 was about 2% off, and PBEsol and RPBE 3 to 4% too low."], "members": [{"member": "0", "note": "In r²SCAN it lies 48% above the host's phonon bands. The light atom with the largest share is C (50%), which is nearest to C at 1.38 Å and Si at 1.77 Å. Its spin is undecided.", "r²SCAN": 1432.0, "HSE06": 1454.0, "PBEsol": 1412.0, "RPBE": 1410.0}, {"member": "+1", "note": "In r²SCAN it lies 64% above the host's phonon bands. The light atom with the largest share is C (50%), which is nearest to C at 1.31 Å and Si at 1.82 Å.", "r²SCAN": 1587.0, "HSE06": 1629.0, "PBEsol": 1562.0, "RPBE": 1556.0}, {"member": "+2", "note": "In r²SCAN it lies 82% above the host's phonon bands. The light atom with the largest share is C (50%), which is nearest to C at 1.26 Å and Si at 1.87 Å.", "r²SCAN": 1752.0, "HSE06": 1802.0, "PBEsol": 1710.0, "RPBE": 1706.0}], "agreement": {"margin": 10.0, "all methods": {"on_each_member's_sign": {"agree": 3, "disagree": 0}, "on_each_pair's_order": {"agree": 3, "disagree": 0}}, "HSE06 against r²SCAN": {"on_each_member's_sign": {"agree": 3, "disagree": 0}, "on_each_pair's_order": {"agree": 3, "disagree": 0}, "mean_difference": 38.0, "mean_absolute_difference_as_percent_of_the_mean_size": 2.4, "mean_absolute_difference_in_changes_between_members_as_percent_of_their_mean_size": 8.8}, "PBEsol against r²SCAN": {"on_each_member's_sign": {"agree": 3, "disagree": 0}, "on_each_pair's_order": {"agree": 3, "disagree": 0}, "mean_difference": -29.0, "mean_absolute_difference_as_percent_of_the_mean_size": 1.8, "mean_absolute_difference_in_changes_between_members_as_percent_of_their_mean_size": 6.9}, "RPBE against r²SCAN": {"on_each_member's_sign": {"agree": 3, "disagree": 0}, "on_each_pair's_order": {"agree": 3, "disagree": 0}, "mean_difference": -33.0, "mean_absolute_difference_as_percent_of_the_mean_size": 2.1, "mean_absolute_difference_in_changes_between_members_as_percent_of_their_mean_size": 7.5}}}]}